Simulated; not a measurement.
{"formula": "La5In3S", "space_group": "P-1", "property": "magnetic ground state among collinear orders", "method": {"name": "r²SCAN", "program": "dft", "known_error": "On metals with no moment on V to Ni or in an f shell in our tests, it told rightly whether a magnet has a net moment or is an antiferromagnet in 4 of 7, gave moments to 7 of 18 that have no magnetic order, and made weak magnets' moments several times too large. Its competing phases and elements may have used any of our builds. Put on one zero, their energies agreed within 0.13 meV per atom in nine of ten, but about one magnetic run in fifty ended in another state."}, "notes": ["The moments are spins alone, and a site's is that within a sphere whose radius is about 0.4 of its atom's shortest bond.", "A label such as La1 counts that element's sites, in the structure's order.", "The polarisation is averaged over about 0.1 eV."], "caution": "Some of these results are doubtful; see the notes after them.", "structure": {"cell": {"a": 6.794, "b": 9.763, "c": 9.792, "alpha": 119.91, "beta": 90.85, "gamma": 91.63}, "sites": [["La", "2i", 0.0163, 0.3141, 0.6775], ["La", "2i", 0.2397, 0.7558, 0.0007], ["La", "2i", 0.2448, 0.9961, 0.754], ["La", "2i", 0.2644, 0.2445, 0.241], ["La", "2i", 0.4844, 0.3492, 0.6488], ["In", "2i", 0.1935, 0.5993, 0.5931], ["In", "2i", 0.2886, 0.9913, 0.3958], ["In", "2i", 0.2922, 0.403, 1.0017], ["S", "1a", 0, 0, 0], ["S", "1d", 0.5, 0, 0]], "relaxed_in": "r²SCAN", "starting_structure": "a guess, made by putting other elements into another crystal's structure, and relaxing or resizing it with learned potentials"}, "values": {"magnetic_order": "ferromagnetic", "kind_of_order_is_decided_in_this_method": false, "net_moment_μB_per_formula_unit": 0.65, "magnetisation_T": 0.027, "site_moments_μB": {"La1": 0.07, "La2": 0.04, "La3": 0.05, "La4": 0.03, "La5": 0.04}, "spin_polarisation_at_fermi_level_percent": 10, "list_of_orders": [{"order": "parallel spins", "energy_meV_per_magnetic_atom": 0}, {"order": "no moments", "energy_meV_per_magnetic_atom": 1.5}]}, "ground_state": {"method": "r²SCAN", "program": "dft", "energy_above_hull_meV_per_atom": 14}, "notes_on_the_results": {"notes": ["By their coarse meshes of k-points, the list's energies can be several meV off.", "The magnetic order is undecided, since the lowest states are too close to rank with confidence. One of them has no moments, and the values are for another. The pairs that S bridges at over 140° are La–S–La at 5.86 Å (180°). DFT often gives a metal weak moments that the real one lacks, so this one's may not be real.", "This is the lowest state found from seven collinear starts. The list's distances and energies, per magnetic atom, are from rougher runs with fewer k-points, on the structure relaxed from parallel spins. With the two compared states relaxed and with the full k-points, the best other state lies 0.4 meV per magnetic atom higher. Most of the moment lies outside the spheres of the atoms that count as magnetic, so these energies aren't couplings between those atoms' spins. The atoms that count as magnetic here are 3/5 of the La."]}}